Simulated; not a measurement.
{"series": "Diffusion of As along the Σ5 (210)[001] symmetric tilt boundary of metals", "what_changes": "the host", "about": "These values are gathered from the members' own records, and the series may have further members that aren't given here. A pair of members is compared in the methods that have both. The methods disagree on it if two put it in opposite orders, each by more than any stated margin, and it's otherwise too close to tell if one is within that margin. Signs are counted likewise. A percentage is null where the mean size is within the margin. Agreement between methods doesn't show that they're right.", "quantities": [{"quantity": "activation energy in the easiest direction, in eV", "methods_and_checks": ["r²SCAN forms and saddles in the DFT code, from a learned potential's search, with the other methods as single points on those structures, scaled to their own lattices. They're at 0 K, with one defect in a small periodic cell. Each activation energy counts from the lowest state in its own cell, so a boundary that binds the mover can have a higher one than the crystal and still carry more. H, B, C, N and O were made to travel only as interstitials. This sort missed its lab check, of activation energies in metals. Differences between guests in one metal were off by 0.41 eV, or 148% of their measured size. Differences between metals' self-diffusion were off by 0.50 eV, or 54% of their measured size. Most guests' measurements are of the triple product, which includes segregation, and were compared with the route's top over the guest in the perfect crystal. The median of three of our higher-energy boundaries stood for a polycrystal. Each was taken in its easiest direction, though a real polycrystal needs the harder ones too."], "members": [{"member": "Cu (fcc)", "r²SCAN": 0.97, "PBEsol": 0.94, "RPBE": 0.82}, {"member": "Mo (bcc)", "note": "For As in place of Mo, with one Mo vacancy, at the boundary: its highest hop along [001] moves 7 atoms at once, by 8.8 Å in all, in a cell only 7.0 Å wide, so its barrier may depend on that width.", "r²SCAN": 2.46, "PBEsol": 2.46, "RPBE": 2.26}, {"member": "Rh (fcc)", "r²SCAN": 1.56, "PBEsol": 1.69, "RPBE": 1.42}, {"member": "Ir (fcc)", "r²SCAN": 2.09, "PBEsol": 2.13, "RPBE": 1.89}], "agreement": {"margin": 0.05, "all methods": {"on_each_member's_sign": {"agree": 4, "disagree": 0}, "on_each_pair's_order": {"agree": 6, "disagree": 0}}, "PBEsol against r²SCAN": {"on_each_member's_sign": {"agree": 4, "disagree": 0}, "on_each_pair's_order": {"agree": 6, "disagree": 0}, "mean_difference": 0.035, "mean_absolute_difference_as_percent_of_the_mean_size": 2.8, "mean_absolute_difference_in_changes_between_members_as_percent_of_their_mean_size": 10.4}, "RPBE against r²SCAN": {"on_each_member's_sign": {"agree": 4, "disagree": 0}, "on_each_pair's_order": {"agree": 6, "disagree": 0}, "mean_difference": -0.173, "mean_absolute_difference_as_percent_of_the_mean_size": 9.7, "mean_absolute_difference_in_changes_between_members_as_percent_of_their_mean_size": 4.6}}}, {"quantity": "segregation energy of the lowest state, in eV (negative where it's bound)", "methods_and_checks": ["r²SCAN forms and saddles in the DFT code, from a learned potential's search, with the other methods as single points on those structures, scaled to their own lattices. They're at 0 K, with one defect in a small periodic cell. Each activation energy counts from the lowest state in its own cell, so a boundary that binds the mover can have a higher one than the crystal and still carry more. H, B, C, N and O were made to travel only as interstitials. This sort missed its lab check, of activation energies in metals. Differences between guests in one metal were off by 0.41 eV, or 148% of their measured size. Differences between metals' self-diffusion were off by 0.50 eV, or 54% of their measured size. Most guests' measurements are of the triple product, which includes segregation, and were compared with the route's top over the guest in the perfect crystal. The median of three of our higher-energy boundaries stood for a polycrystal. Each was taken in its easiest direction, though a real polycrystal needs the harder ones too."], "members": [{"member": "Cu (fcc)", "r²SCAN": -0.7, "PBEsol": -0.65, "RPBE": -0.57}, {"member": "Mo (bcc)", "note": "For As in place of Mo, with one Mo vacancy, at the boundary: its highest hop along [001] moves 7 atoms at once, by 8.8 Å in all, in a cell only 7.0 Å wide, so its barrier may depend on that width.", "r²SCAN": -1.62, "PBEsol": -1.48, "RPBE": -1.51}, {"member": "Rh (fcc)", "r²SCAN": -1.28, "PBEsol": -1.29, "RPBE": -1.17}, {"member": "Ir (fcc)", "r²SCAN": -1.77, "PBEsol": -1.71, "RPBE": -1.57}], "agreement": {"margin": 0.05, "all methods": {"on_each_member's_sign": {"agree": 4, "disagree": 0}, "on_each_pair's_order": {"agree": 6, "disagree": 0}}, "PBEsol against r²SCAN": {"on_each_member's_sign": {"agree": 4, "disagree": 0}, "on_each_pair's_order": {"agree": 6, "disagree": 0}, "mean_difference": 0.06, "mean_absolute_difference_as_percent_of_the_mean_size": 4.8, "mean_absolute_difference_in_changes_between_members_as_percent_of_their_mean_size": 13.0}, "RPBE against r²SCAN": {"on_each_member's_sign": {"agree": 4, "disagree": 0}, "on_each_pair's_order": {"agree": 6, "disagree": 0}, "mean_difference": 0.138, "mean_absolute_difference_as_percent_of_the_mean_size": 10.2, "mean_absolute_difference_in_changes_between_members_as_percent_of_their_mean_size": 8.2}}}, {"quantity": "activation energy in the easiest direction less the perfect crystal's, in eV", "methods_and_checks": ["r²SCAN forms and saddles in the DFT code, from a learned potential's search, with the other methods as single points on those structures, scaled to their own lattices. They're at 0 K, with one defect in a small periodic cell. Each activation energy counts from the lowest state in its own cell, so a boundary that binds the mover can have a higher one than the crystal and still carry more. H, B, C, N and O were made to travel only as interstitials. This sort missed its lab check, of activation energies in metals. Differences between guests in one metal were off by 0.41 eV, or 148% of their measured size. Differences between metals' self-diffusion were off by 0.50 eV, or 54% of their measured size. Most guests' measurements are of the triple product, which includes segregation, and were compared with the route's top over the guest in the perfect crystal. The median of three of our higher-energy boundaries stood for a polycrystal. Each was taken in its easiest direction, though a real polycrystal needs the harder ones too."], "members": [{"member": "Cu (fcc)", "r²SCAN": -0.67, "PBEsol": -0.84, "RPBE": -0.61}, {"member": "Mo (bcc)", "note": "For As in place of Mo, with one Mo vacancy, at the boundary: its highest hop along [001] moves 7 atoms at once, by 8.8 Å in all, in a cell only 7.0 Å wide, so its barrier may depend on that width.", "r²SCAN": -1.62, "PBEsol": -1.47, "RPBE": -1.39}, {"member": "Rh (fcc)", "r²SCAN": -1.18, "PBEsol": -1.43, "RPBE": -1.12}, {"member": "Ir (fcc)", "r²SCAN": -0.9, "PBEsol": -1.3, "RPBE": -0.99}], "agreement": {"margin": 0.05, "all methods": {"on_each_member's_sign": {"agree": 4, "disagree": 0}, "on_each_pair's_order": {"agree": 5, "disagree": 0, "too_close_to_tell": 1}}, "PBEsol against r²SCAN": {"on_each_member's_sign": {"agree": 4, "disagree": 0}, "on_each_pair's_order": {"agree": 5, "disagree": 0, "too_close_to_tell": 1}, "mean_difference": -0.167, "mean_absolute_difference_as_percent_of_the_mean_size": 22.2, "mean_absolute_difference_in_changes_between_members_as_percent_of_their_mean_size": 55.3}, "RPBE against r²SCAN": {"on_each_member's_sign": {"agree": 4, "disagree": 0}, "on_each_pair's_order": {"agree": 6, "disagree": 0}, "mean_difference": 0.065, "mean_absolute_difference_as_percent_of_the_mean_size": 10.1, "mean_absolute_difference_in_changes_between_members_as_percent_of_their_mean_size": 30.7}}}, {"quantity": "activation energy of that mover's dilute flux in the easiest direction less the perfect crystal's, in eV (with the segregation energy counted)", "methods_and_checks": ["r²SCAN forms and saddles in the DFT code, from a learned potential's search, with the other methods as single points on those structures, scaled to their own lattices. They're at 0 K, with one defect in a small periodic cell. Each activation energy counts from the lowest state in its own cell, so a boundary that binds the mover can have a higher one than the crystal and still carry more. H, B, C, N and O were made to travel only as interstitials. This sort missed its lab check, of activation energies in metals. Differences between guests in one metal were off by 0.41 eV, or 148% of their measured size. Differences between metals' self-diffusion were off by 0.50 eV, or 54% of their measured size. Most guests' measurements are of the triple product, which includes segregation, and were compared with the route's top over the guest in the perfect crystal. The median of three of our higher-energy boundaries stood for a polycrystal. Each was taken in its easiest direction, though a real polycrystal needs the harder ones too."], "members": [{"member": "Cu (fcc)", "r²SCAN": -1.37, "PBEsol": -1.48, "RPBE": -1.18}, {"member": "Mo (bcc)", "note": "For As in place of Mo, with one Mo vacancy, at the boundary: its highest hop along [001] moves 7 atoms at once, by 8.8 Å in all, in a cell only 7.0 Å wide, so its barrier may depend on that width.", "r²SCAN": -3.24, "PBEsol": -2.95, "RPBE": -2.9}, {"member": "Rh (fcc)", "r²SCAN": -2.45, "PBEsol": -2.72, "RPBE": -2.29}, {"member": "Ir (fcc)", "r²SCAN": -2.66, "PBEsol": -3.01, "RPBE": -2.56}], "agreement": {"margin": 0.05, "all methods": {"on_each_member's_sign": {"agree": 4, "disagree": 0}, "on_each_pair's_order": {"agree": 5, "disagree": 1}}, "PBEsol against r²SCAN": {"on_each_member's_sign": {"agree": 4, "disagree": 0}, "on_each_pair's_order": {"agree": 5, "disagree": 1}, "mean_difference": -0.11, "mean_absolute_difference_as_percent_of_the_mean_size": 10.5, "mean_absolute_difference_in_changes_between_members_as_percent_of_their_mean_size": 35.7}, "RPBE against r²SCAN": {"on_each_member's_sign": {"agree": 4, "disagree": 0}, "on_each_pair's_order": {"agree": 6, "disagree": 0}, "mean_difference": 0.198, "mean_absolute_difference_as_percent_of_the_mean_size": 8.1, "mean_absolute_difference_in_changes_between_members_as_percent_of_their_mean_size": 12.9}}}]}